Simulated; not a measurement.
{"property": "cleavage with guests", "host": "Cu", "host_structure": "fcc", "plane": "(1 1 1)", "guest": "Ru on Cu sites", "coverage": "18.09 per nm², which is 1 in 1 of the plane's own cells", "series": ["The cleavage of fcc Cu on (1 1 1), with guests on Cu sites, 1 in 1 cell", "The cleavage of fcc Cu on (1 1 1), with Ru on Cu sites"], "definition": "The guests lie in an ordered sheet at the cut. The work of separation is the energy to part the crystal at a cut, per unit area, and so is the sum of the two new faces' energies. The rigid one moves the two sides apart with no atom relaxed, and the traction is its slope with the opening. The relaxed work's change for each guest is the guest's energy on the new face less that in the crystal, which is the segregation energy in Rice and Wang's theory of embrittlement. A negative one weakens the crystal. The number of guests is fixed, as in a fast fracture, and every cell is neutral. The relaxed work takes them from their lowest form in the crystal to their lowest on a face, and the rigid one parts the crystal as it has relaxed around them. The rigid values are those of one cut. The cut one layer further along, or one that leaves the guests on the other half, can be weaker. Other defects of the same atoms in the crystal, such as an interstitial guest beside a vacancy, weren't searched, and may be lower. The z axis is the plane's normal, so a slab's upper face is (1 1 1).", "method": "r²SCAN in VASP 6.6.1 (a patched build), on 7 sites that are 14.4 Å thick, in a cell of 2.53 × 2.53 Å at 60°, with about 12.5 Å of vacuum once they're apart. The learned potential PET-MAD ranked the plane's cuts, of which r²SCAN's lowest was taken, and searched the clean faces for a reconstruction in this cell. It then relaxed the guest from the faces' outermost Cu sites, and from each sort of Cu site in the crystal, in 22 relaxations. r²SCAN relaxed the lowest forms, and every value and structure here is DFT's. In the crystal the plane's lattice and the cell's lean were held, and its height relaxed on the coarser mesh, so the traction at no opening isn't quite zero. Moments were tried with the guest in the crystal and on a face. Proposed forms in which a layer peels off, or a whole dense plane of a clean face slides onto other sites, were left out, since in a metastable crystal they begin another phase. The slab's middle, with 1 of its atoms, was held as in the crystal. The rest was relaxed on 144 k-points, and the energy is on 432 k-points, with Methfessel–Paxton smearing of 0.3 eV and, where its faces differ, a dipole correction. A relaxation had that only if the slab has a gap and its two vacuum levels differ by over 1 eV. The closed cell has the same points in the plane, and its cut was opened by lengthening its third vector, with fewer points along that as it opens, which can move the curve's tail by up to 3% of the work. All values are from plane waves to 600 eV and the PAW datasets Cu_GW and Ru_sv_GW. Stresses were corrected for the basis's Pulay stress. The clean cells were run without spin. PBEsol, RPBE and r²SCAN+rVV10 repeated the key energies, and the traction at r²SCAN's peak, as single points on its structures, strained to their own lattices, but for r²SCAN+rVV10, which is on r²SCAN's. The other functionals had the starting moments of r²SCAN's magnetic states, and tried no others. Bader's charges are from critic2. Neighbours are listed out to 3.08 Å, or to 1.22 times the nearest one's distance if that is more, and gaps are those on the k-mesh. There is no spin–orbit coupling, zero-point motion or temperature.", "known_errors": "On the cases calculated so far, the main method missed its check against published measurements, most of them taken from abstracts or at second hand: against solutes' measured enthalpies of segregation to elements' surfaces, the sign was right in 63 of 69. The size was off by 85% (0.33 eV) at the median of 30, and typically 1.7 times the measured one, and the order was right in 87% of the pairs whose measurements differ by over 30%. In a few tests, a finer k-mesh, a thicker slab or single points in a second code, our DFT code, moved a guest's change in the relaxed work by about 0.01 eV, or under 1% of its cell's work. A harder search of 9 random cases moved none by over 0.01 eV. Those forms are included, but a face, or a guest on a site, may have a lower one too. The changes in the rigid work and the traction depend far more on the guest's form, and on how it lies to the cut: with N in AlN, two equally low forms give the first as 0.0 and −1.0 eV. ", "doubts": ["Some of these results are doubtful; see the notes after them."], "change_in_the_relaxed_work_eV_per_guest": {"r2SCAN": 0.18, "PBEsol": 0.22, "RPBE": 0.25, "r2SCAN+rVV10": 0.21}, "agreement_on_that_change": "The methods agree on the sign. They span 0.07 eV, or 33% of their mean size.", "change_in_the_relaxed_work_percent": {"r2SCAN": 16.3, "PBEsol": 19.1, "RPBE": 31.1, "r2SCAN+rVV10": 16.0}, "change_in_the_rigid_work_eV_per_guest": {"r2SCAN": 0.18, "PBEsol": 0.22, "RPBE": 0.26, "r2SCAN+rVV10": 0.21}, "change_in_the_peak_traction_percent": {"r2SCAN": 23.7, "PBEsol": 25.8, "RPBE": 36.3, "r2SCAN+rVV10": 23.0}, "agreement_on_the_traction's_change": "The methods agree on the sign. They span 13.3 percentage points, or 49% of their mean size.", "relaxed_work_of_separation_J_per_m2": {"with_guests": {"r2SCAN": 3.66, "PBEsol": 3.92, "RPBE": 2.92, "r2SCAN+rVV10": 4.32}, "clean": {"r2SCAN": 3.14, "PBEsol": 3.29, "RPBE": 2.23, "r2SCAN+rVV10": 3.73}}, "peak_traction_GPa": {"with_guests": {"r2SCAN": 27.5, "PBEsol": 29.8, "RPBE": 23.6, "r2SCAN+rVV10": 29.6}, "clean": {"r2SCAN": 22.2, "PBEsol": 23.7, "RPBE": 17.3, "r2SCAN+rVV10": 24.0}}, "cut": {"bonds_broken_in_the_cell": "3 Cu–Cu of 2.53 Å", "outermost_atoms": "1 Cu on both faces", "gap_between_its_atomic_planes_ang": 2.06}, "perfect_crystal_r2SCAN": {"space_group": "Fm-3m (225)", "conventional_cell_to_which_the_indices_refer": {"a_ang": 3.573}, "atoms": [{"element": "Cu", "neighbours_ang": "12 Cu at 2.527", "bader_charge_e": 0.0}]}, "guest_in_the_crystal_r2SCAN": {"distance_from_the_cut's_middle_ang": 1.1, "neighbours_ang": "6 Ru at 2.527, 6 Cu at 2.645", "bader_charge_e": -0.08, "expansion_along_the_normal_ang": 0.29, "starts_on_the_coarser_mesh": [{"start": "one of the search's", "ended": "as the one given"}], "structure": {"cell_ang": [[2.527, 0.0, 0.0], [1.263, 2.188, 0.0], [-1.263, 0.729, 14.728]], "atoms_ang": ["Cu 1.263 0.729 1.155", "Cu 2.527 1.459 3.218", "Cu 3.790 2.188 5.282", "Cu 5.053 2.918 7.342", "Cu 6.317 3.647 9.406", "Cu 7.580 4.376 11.470", "Ru 8.844 5.106 13.676"]}}, "guest_on_a_face_r2SCAN": {"face": "upper", "height_over_the_host's_outermost_atom_ang": 2.19, "neighbours_ang": "6 Ru at 2.527, 3 Cu at 2.628", "bader_charge_e": -0.06, "moment_muB": 0.59, "work_function_eV": {"upper_face": 5.58, "lower_face": 4.85}, "moment_muB_per_cell": 0.66, "starts_on_the_coarser_mesh": [{"start": "one of the search's", "energy_eV": 0.02, "face": "upper", "height_over_the_host's_outermost_atom_ang": 2.18, "neighbours_ang": "6 Ru at 2.527, 3 Cu at 2.621"}, {"start": "a trial of moments", "ended": "as the one given"}], "structure": {"cell_ang": [[2.527, 0.0, 0.0], [1.263, 2.188, 0.0], [0.0, 0.0, 24.9]], "atoms_ang": ["Cu 1.261 0.728 6.294", "Cu 2.525 1.458 8.338", "Cu 3.788 2.187 10.385", "Cu 5.051 2.917 12.439", "Cu 6.315 3.646 14.502", "Cu 7.578 4.375 16.571", "Ru 8.842 5.105 18.758"]}}, "clean_slab_r2SCAN": {"work_function_eV": 4.84, "largest_move_from_the_crystal's_sites_ang": 0.03}, "rigid_opening_with_guests_r2SCAN": {"columns": ["opening_ang", "energy_J_per_m2", "traction_GPa", "largest_moment_muB"], "rows": ["0 | 0.0 | 0.28 | –", "0.25 | 0.347 | 23.1 | –", "0.45 | 0.848 | 27.5 | 0.48", "0.65 | 1.389 | 26.1 | 0.51", "0.9 | 1.985 | 21.3 | 0.55", "1.4 | 2.798 | 11.9 | 0.61", "2.2 | 3.381 | 4.25 | 0.63", "apart | 3.663 | – | 0.61"]}, "rigid_opening_clean_r2SCAN": {"columns": ["opening_ang", "energy_J_per_m2", "traction_GPa"], "rows": ["0 | 0.0 | -0.08", "0.25 | 0.274 | 18.6", "0.45 | 0.696 | 22.2", "0.65 | 1.135 | 21.2", "0.9 | 1.623 | 17.7", "1.4 | 2.32 | 10.6", "2.2 | 2.868 | 4.16", "apart | 3.149 | –"]}, "notes_on_the_results": {"doubts": ["From either of two starts, a single point for PBEsol's value kept under half the moments of the state that it repeats, so it may be another magnetic state's.", "From either of two starts, a single point for RPBE's value kept under half the moments of the state that it repeats, so it may be another magnetic state's."]}, "run_times": ["r²SCAN relaxation of the crystal, in VASP (1 atoms): 227 s on 16 vCPUs (AMD EPYC).", "a search of cuts and their faces on the learned potential PET-MAD (7 atoms): 66 s on 16 vCPUs (Intel Xeon).", "r²SCAN relaxation of a slab, in VASP, 4 runs (7 atoms): 52 to 403 s each on 16 vCPUs (AMD EPYC).", "r²SCAN relaxation of a slab, from a shake, in VASP, 2 runs (7 atoms): 236 to 262 s each on 16 vCPUs (AMD EPYC).", "a search of faces in a wider cell on the learned potential PET-MAD (7 atoms): 79 s on 16 vCPUs (AMD EPYC).", "a search of a guest's sites on the learned potential PET-MAD (7 atoms): 135 s on 16 vCPUs (AMD EPYC).", "r²SCAN single point of the closed cell, in VASP, 3 runs (7 atoms): 65 to 169 s each on 16 vCPUs (AMD EPYC).", "r²SCAN single point of a slab, in VASP, 5 runs (7 atoms): 76 to 685 s each on 16 vCPUs (AMD EPYC, Intel Xeon).", "r²SCAN single point of a partly opened cut, in VASP, 12 runs (7 atoms): 100 to 631 s each on 16 vCPUs (AMD EPYC).", "PBEsol relaxation of the crystal, in VASP (1 atoms): 38 s on 16 vCPUs (AMD EPYC).", "PBEsol single point of the closed cell, in VASP, 2 runs (7 atoms): 56 to 106 s each on 16 vCPUs (AMD EPYC, Intel Xeon).", "PBEsol single point of a slab, in VASP, 6 runs (7 atoms): 40 to 195 s each on 16 vCPUs (AMD EPYC, Intel Xeon).", "PBEsol single point of a partly opened cut, in VASP, 3 runs (7 atoms): 58 to 192 s each on 16 vCPUs (AMD EPYC).", "RPBE relaxation of the crystal, in VASP (1 atoms): 43 s on 16 vCPUs (AMD EPYC).", "RPBE single point of the closed cell, in VASP, 2 runs (7 atoms): 90 to 103 s each on 16 vCPUs (AMD EPYC, Intel Xeon).", "RPBE single point of a slab, in VASP, 6 runs (7 atoms): 57 to 381 s each on 16 vCPUs (AMD EPYC).", "RPBE single point of a partly opened cut, in VASP, 3 runs (7 atoms): 46 to 288 s each on 16 vCPUs (AMD EPYC, Intel Xeon).", "r²SCAN+rVV10 single point of the closed cell, in VASP, 2 runs (7 atoms): 186 to 199 s each on 16 vCPUs (AMD EPYC).", "r²SCAN+rVV10 single point of a slab, in VASP, 5 runs (7 atoms): 123 to 506 s each on 16 vCPUs (AMD EPYC, Intel Xeon).", "r²SCAN+rVV10 single point of a partly opened cut, in VASP, 2 runs (7 atoms): 176 to 294 s each on 16 vCPUs (AMD EPYC).", "r²SCAN relaxation of the crystal with its guest, in VASP (7 atoms): 164 s on 16 vCPUs (Intel Xeon).", "r²SCAN trial of moments, in VASP (7 atoms): 172 s on 16 vCPUs (AMD EPYC)."]}